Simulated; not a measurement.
{"reaction": "Ru(CO)4 + H2 → RuH2(CO)4", "what": "Oxidative addition in the gas: the metal inserts into the H–H bond of H2.", "about": "One reaction of two uncharged molecules in the gas. The first is a precursor for atomic layer or chemical vapour deposition, a fragment of one or the product of its earlier exchanges, and the other a co-reactant, etchant, by-product or radical that it may meet. Such reactions run where doses overlap, and are only analogues of those on a surface. The reaction was listed by rule, so the same pair may react faster in another way, and its molecules may never have been made. Each is taken as a monomer, though some, such as BH3 and many of Al's, dimerise. Formulas show which atoms are joined, and no multiple bonds.", "method": {"program": "PySCF 2.15.1, in Gaussian basis sets with density fitting. Elements beyond Kr have scalar-relativistic core potentials, and lighter ones no relativity.", "search": "The learned potential OrbMol-v2 searched each molecule's shapes, conformers and spins. It sought the path from random guesses with the bonds half made, and by drawing the free molecules together, and followed each saddle down on both sides. Isomers of one complex are taken to interconvert freely.", "structures": "The lowest few forms of each molecule and the lowest path's saddles were relaxed in ωB97X-D3(BJ), in def2-TZVP with def2-SVP on C and H. So were that path's intermediates, and the reactants' complex and the deepest one where the potential binds them by over 34 kJ/mol, in one whole spin. That functional also gave the harmonic vibrations (by finite differences), the dipoles, the Mayer bond orders and the Hirshfeld charges, whose free atoms are spherical, spin-restricted Hartree–Fock ones. A structure that is marked as repeated is ωB97X-V's instead, as are its vibrations.", "energies": "Single points on those structures in def2-TZVPD, with no counterpoise correction. ωB97M-V is the main method, and each molecule has the spin that is lowest in it. Open shells are unrestricted, and so is a singlet saddle, pair's complex or molecule with a partly filled d shell, where ωB97X-D3(BJ) finds that lower. Those states were tested for stability only in that functional, from which the others start. The d⁰ molecules of Cr, Ru and Os were tested too, unless a doubt says otherwise, but are taken as open shells only where all four functionals prefer that by 8 kJ/mol or more, since exact exchange favours it. Other singlet molecules are restricted and untested. r²SCAN has no exact exchange, and usually puts barriers too low. Spin–orbit coupling is left out, but for the levels of free O, OH and halogen atoms, which are from separate first-order PBE0 runs in our DFT code.", "CCSD(T)": "On restricted Hartree–Fock orbitals with a frozen core, in def2-TZVPP, plus MP2's change on going to def2-QZVPP. It isn't extrapolated to a complete basis. Transition metals' outer s and p shells, and the d shells of Ga to Br and In to I, are correlated in these valence bases with no counterpoise correction, which overbinds their saddles and complexes (by up to 26 kJ/mol, or 39%, in a few tests in MP2).", "thermal_terms": "Ideal gases at 1 bar, of rigid rotors with unscaled harmonic vibrations, each in one conformer. The entropy of modes under about 100 cm⁻¹ is damped by Grimme's formula. All the methods share these terms."}, "known_errors": ["Against measurements on small molecules, ωB97M-V missed three of our five marks. Its reaction enthalpies are off by 7 kJ/mol on average (8%) in 27 cases with no transition metal, which passed, and by 20 (24%) in 14 with one, which missed. Its 16 rates of abstraction are off threefold on average, which passed. Its 12 other rates are off twentyfold, and their changes between like cases by 106%, which missed. The worst are its only two of transition metals: Ti(NMe2)4 with NH3 is ten million times too slow, for no known reason, and Fe(CO)4 with H2, which changes spin, 20,000 times too fast. Its 20 activation energies are off by 7 kJ/mol (42%), which missed. In that order CCSD(T), which lacks that Ti case, is off by 6%, 16%, elevenfold, eightfold and 21%. Four more cases have no calculated rate. Nearly all the rates are of silanes and germanes, and none is of Mo, W, Ru, Rh or Ir, nor of an exchange between centres, a silylation, an addition to an oxo or a transfer of O.", "In 47 random cases with a rate, most of them small, a separate search from other random starts gave one over ten times higher in 1 (2%), by 300,000 times, and over ten times lower in 2.", "DFT refines only the potential's lowest saddle for a stage, unless that fails. "], "molecules": {"Ru(CO)4": {"spin": "singlet", "charges_e": ["Ru +0.13"], "dipole_D": 1.3, "symmetry_number": 2}, "H2": {"spin": "singlet", "reacting_bonds": ["H–H 0.76 Å, order 1.00"], "dipole_D": 0.0, "symmetry_number": 2}, "RuH2(CO)4": {"spin": "singlet", "reacting_bonds": ["Ru–H 1.63 Å, order 0.81"], "charges_e": ["Ru +0.17"], "dipole_D": 1.04, "symmetry_number": 2}}, "the_parted_bond_in_the_product": "H–H 2.15 Å, order 0.00", "reaction_enthalpy_at_298_K_kJ_mol": {"ωB97M-V": -125.7, "PW6B95-D3(BJ)": -93.6, "PBE0-D3(BJ)": -107.0, "r²SCAN-D4": -105.6, "CCSD(T)": -112.7, "range": "32.1 kJ/mol, 29% of their mean size", "signs": "agree"}, "of_which_zero_point_kJ_mol": 17.3, "reaction_entropy_at_298_K_J_mol_K": -127.2, "ωB97M-V_reaction_free_energy_at_1_bar_kJ_mol": {"100 °C": -78.2, "200 °C": -65.3, "300 °C": -52.3, "400 °C": -39.2}, "paths": [{"whole_spin": "singlet", "tries": 192, "path": "The lowest found, which DFT didn't confirm whole, so it has no rate. A lower one may exist.", "stages": [{"no_saddle_in_DFT": "The potential has one between the reactants' complex and an intermediate with both the old and the new bonds. DFT converged one from it, but its descents didn't reach those minima.", "electronic_energy_of_the_potentials_saddle_over_the_free_reactants_kJ_mol": {"ωB97M-V": -9.7, "PW6B95-D3(BJ)": -8.3, "PBE0-D3(BJ)": -9.4, "r²SCAN-D4": -7.5, "range": "2.2 kJ/mol, 25% of their mean size", "signs": "agree"}}, {"repeated": "So it was repeated in ωB97X-V, which gave any structure and vibrations here.", "no_saddle_in_DFT": "The potential has one between an intermediate with both the old and the new bonds and the product. DFT converged one from it, but its descents didn't reach those minima.", "electronic_energy_of_the_potentials_saddle_over_the_free_reactants_kJ_mol": {"ωB97M-V": -69.7, "PW6B95-D3(BJ)": -41.9, "PBE0-D3(BJ)": -56.6, "r²SCAN-D4": -54.5, "range": "27.8 kJ/mol, 50% of their mean size", "signs": "agree"}}]}], "run_times": ["search over shapes, conformers and spins, with the learned potential OrbMol-v2, 3 runs (2 to 11 atoms): 12 to 78 s each on 4 vCPUs (AMD EPYC, Intel Xeon).", "ωB97X-D3(BJ) relaxations and vibrations, and single points in four functionals, in PySCF, 2 runs (9 to 11 atoms): 677 to 923 s each on 8 vCPUs (AMD EPYC).", "ωB97X-D3(BJ) relaxations and vibrations, and single points in four functionals, in PySCF (2 atoms): 8 s on 4 vCPUs (AMD EPYC).", "search for a reaction's path, with the learned potential OrbMol-v2, 2 runs (11 atoms): 247 to 341 s each on 16 vCPUs (AMD EPYC, Intel Xeon).", "ωB97X-D3(BJ) saddle search and vibrations, and single points in four functionals, in PySCF, 2 runs (11 atoms): 1,875 to 5,605 s each on 8 vCPUs (AMD EPYC).", "ωB97X-V saddle search and vibrations, and single points in four functionals, in PySCF (11 atoms): 4,681 s on 32 vCPUs (AMD EPYC).", "ωB97X-D3(BJ) relaxation of a complex, its vibrations, and single points in four functionals, in PySCF (11 atoms): 1,263 s on 8 vCPUs (AMD EPYC).", "ωB97X-V relaxation of a complex, its vibrations, and single points in four functionals, in PySCF (11 atoms): 942 s on 32 vCPUs (AMD EPYC).", "CCSD(T) in a triple-zeta basis, and MP2 in that and a quadruple-zeta one, in PySCF, 2 runs (9 to 11 atoms): 1,792 to 2,001 s each on 16 vCPUs (AMD EPYC).", "CCSD(T) in a triple-zeta basis, and MP2 in that and a quadruple-zeta one, in PySCF (2 atoms): 4 s on 4 vCPUs (AMD EPYC)."]}